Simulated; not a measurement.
{"material": "P6₃/mmc GaS(0001) on I-42d AgAlSe₂(103)", "family": "junctions of semiconductors and insulators", "design": {"substrate": "AgAlSe2", "film": "GaS", "fit": 1}, "method": "One abrupt interface between two stoichiometric slabs in vacuum, at 0 K, with the film strained to the substrate. Indices are on the axes of each space group's standard setting. Each crystal was relaxed beforehand in r²SCAN+rVV10 in VASP. The learned potential PET-MAD ranked its faces and endings, and with D3 chose the arrangement, and but for magnetic metals and some other magnets set the film's thinning and inner displacements and each slab's far face, which DFT holds as they are. r²SCAN+rVV10 in our DFT code (PAW, 480 eV, dipole correction) relaxed up to 6 Å on each side of the interface, and the same atoms of each slab alone, for up to three pairs of endings. The values are those of the pair with the highest work of separation less the cost of its two cuts, which is the potential's less what the bare slabs gain in DFT. Band edges are those of the unstrained bulk crystals in HSE06, plus any spin–orbit shift from r²SCAN in VASP, lined up by the atoms' potentials in each slab's middle, and followed to the interface along any field there.", "check_against_measurements": {"summary": "The valence offsets were compared with published measurements on 103 pairs, whatever face was measured, and the conduction offsets on 40, many of them derived from measured gaps. They were 0.91 and 0.93 eV off (root mean square). Half of the valence offsets were within 0.38 eV, but 19 missed by over 1 eV, and the worst by 3.9 eV. Sorted afterwards, those with a face that is said to be made neutral by a partly filled plane, or with a warning of a field, did no better than predicting no change, and those with a gap of over 6 eV were about 1.2 eV off. The work and the dipole are unchecked. About a fifth of the library was added after this comparison: most of its magnets, ordered alloys and semimetals, every crystal of over 24 atoms, and those with Pr, Nd or a noble gas.", "properties": {"valence offset": {"bar": "missed, with a mean error in a change of 0.92 eV, against a bar of 0.35 and 1.76 for predicting no change", "least_change_taken_as_resolved": "0.95 eV"}, "conduction offset": {"bar": "missed, with a mean error in a change of 0.70 eV, against a bar of 0.35 and 1.42 for predicting no change", "least_change_taken_as_resolved": "0.95 eV"}}}, "known_limit": "Our DFT code often warns that a k-mesh, which is shifted off Γ, lacks the crystal's symmetry. For 107 bulk crystals with that warning, the HSE06 gaps were within 0.1 eV of VASP's. Its effect on the slabs is untested.", "warnings": ["Nothing tests how far the two crystals would react in time, or whether this interface could be grown. Other faces, endings or oxygen contents can give very different values."], "substrate": {"formula": "AgAlSe2", "space_group": "I-42d", "lattice_lengths_A": [5.976, 5.976, 10.875], "face": "(103)", "cells_in_the_ending": 1, "outer_planes_before_relaxing": "Ag, Se at 0.4 Å, AgSe at 0.9 Å, Al at 1.5 Å", "on_the_relaxed_bare_face": "each element's outermost atom lies at a depth of 0.0 Å for Se, 0.8 Å for Ag and 1.8 Å for Al", "hse06_gap_eV": 2.31, "r2scan_rvv10_gap_without_spin_orbit_coupling_eV": 1.78, "spin_orbit_coupling_included": true, "bare_ionisation_energy_eV": 6.51, "bare_electron_affinity_eV": 4.2}, "film": {"formula": "GaS", "space_group": "P6_3/mmc", "lattice_lengths_A": [3.578, 3.578, 15.471], "face": "(0001)", "cells_in_the_ending": 1, "outer_planes_before_relaxing": "S, Ga at 1.1 Å", "on_the_relaxed_bare_face": "each element's outermost atom lies at a depth of 0.0 Å for S and 1.1 Å for Ga", "note": "The lattice lengths are the unstrained crystal's, and the bare levels the strained film's.", "hse06_gap_eV": 2.28, "r2scan_rvv10_gap_without_spin_orbit_coupling_eV": 1.82, "spin_orbit_coupling_included": true, "bare_ionisation_energy_eV": 6.01, "bare_electron_affinity_eV": 3.74}, "fit": "12 cells of GaS(0001) on 2 of AgAlSe₂(103), with [1-100] along [010], in 125.3 Å² and 240 atoms; the film is strained by −2.3% and −3.6% in the plane and +1.9% along its normal", "values": {"valence_offset_eV": 0.2, "conduction_offset_eV": 0.17, "work_of_separation_J_per_m2": 0.19, "shortest_distance_across_A": 2.78, "interface_dipole_eV": -0.3, "alignment": "staggered (type II), with the lower conduction edge in AgAlSe₂ and the higher valence edge in GaS"}, "standard_errors": {}, "definitions": {"valence_offset_eV": "The film's valence edge less the substrate's.", "conduction_offset_eV": "The film's conduction edge less the substrate's.", "work_of_separation_J_per_m2": "The energy to part the interface into two relaxed slabs, with the film still strained.", "shortest_distance_across_A": "The shortest distance between an atom of the substrate and one of the film.", "interface_dipole_eV": "How far joining raises the film's levels against the substrate's, from where a common vacuum level puts them."}, "search": ["the learned potential PET-MAD, with D3's dispersion, relaxed 32 placings of 2 pairs of endings, and has a work of separation of 0.19 J/m² for this one", "AgAlSe₂ ends, before relaxing and in one cell of its face, in Ag, Se at 0.4 Å, AgSe at 0.9 Å, Al at 1.5 Å", "GaS ends, before relaxing and in one cell of its face, in S, Ga at 1.1 Å"], "other_endings": ["in the same DFT with AgAlSe₂ ending in Se, Al at 0.5 Å, Se at 0.9 Å, Al at 1.3 Å, which ranks 0.04 J/m² behind: valence offset +0.83 eV, conduction offset +0.80 eV, dipole −0.09 eV and work of separation 0.14 J/m², with a bare ionisation energy of 6.94 eV for AgAlSe₂ and S–Se nearest across (its joined cell's furthest atom, of Al, moved 0.82 Å)"], "bonding": "shortest distance across 2.78 Å (S–Ag, the film's atom first); contacts within 1.17 times their covalent radii and 0.7 Å of both atoms' shortest: S–Ag 0.8 per nm² at 2.78 Å", "structure": {"cell_A": [[5.976, 0.0, 0.0], [0.0, 20.969, 0.0], [0.0, 0.0, 56.0]], "symbols": "Se Al Se Al Se Ag Se Ag Se Al Se Al Se Ag Se Ag Se Al Se Al Se Ag Se Ag Se Al Se Al Se Ag Se Ag Se Al Se Al Se Ag Se Ag Se Al Se Al Se Ag Se Ag Se Al Se Al Se Ag Se Ag Se Al Se Al Se Ag Se Ag Se Al Se Al Se Ag Se Ag Se Al Se Al Se Ag Se Ag Se Al Se Al Se Ag Se Ag Se Al Se Al Se Ag Se Ag S Ga Ga S S Ga Ga S S Ga Ga S S Ga Ga S S Ga Ga S S Ga Ga S S Ga Ga S S Ga Ga S S Ga Ga S S Ga Ga S S Ga Ga S S Ga Ga S S Ga Ga S S Ga Ga S S Ga Ga S S Ga Ga S S Ga Ga S S Ga Ga S S Ga Ga S S Ga Ga S S Ga Ga S S Ga Ga S S Ga Ga S S Ga Ga S S Ga Ga S S Ga Ga S S Ga Ga S S Ga Ga S S Ga Ga S S Ga Ga S S Ga Ga S S Ga Ga S S Ga Ga S S Ga Ga S S Ga Ga S S Ga Ga S", "substrate_atoms": 96, "positions_from_the_learned_potential_A": [[4.34, 8.94, 7.09], [5.4, 7.54, 8.46], [4.7, 5.26, 8.21], [5.64, 3.57, 9.52], [4.56, 1.52, 9.35], [3.42, 9.8, 9.29], [1.24, 7.98, 9.93], [3.11, 6.11, 10.16], [1.69, 3.84, 10.65], [3.02, 1.86, 11.11], [4.65, 10.43, 11.53], [0.02, 8.47, 11.9], [4.48, 6.66, 12.39], [0.02, 4.47, 12.6], [4.26, 2.51, 13.07], [0.0, 0.53, 13.46], [1.49, 8.85, 13.73], [2.99, 7.05, 14.23], [1.71, 5.07, 14.62], [2.99, 3.09, 15.01], [1.49, 1.29, 15.51], [5.98, 9.61, 15.78], [4.26, 7.62, 16.17], [0.0, 5.64, 16.56], [4.48, 3.47, 16.83], [0.0, 1.68, 17.33], [1.71, 10.18, 17.72], [2.99, 8.2, 18.11], [1.49, 6.4, 18.61], [2.99, 4.23, 18.88], [1.28, 2.25, 19.27], [2.99, 0.27, 19.66], [4.48, 8.58, 19.93], [0.01, 6.78, 20.42], [4.66, 4.83, 20.84], [0.02, 2.86, 21.2], [4.52, 1.01, 21.65], [3.12, 9.34, 22.12], [1.28, 7.36, 22.37], [3.24, 5.48, 23.03], [1.55, 3.3, 22.97], [3.07, 1.49, 23.5], [4.73, 9.96, 24.13], [5.45, 7.73, 23.86], [4.46, 6.21, 25.21], [5.49, 3.89, 24.56], [3.96, 2.02, 25.57], [5.84, 0.47, 25.18], [1.35, 19.42, 7.09], [2.41, 18.02, 8.46], [1.71, 15.74, 8.21], [2.65, 14.06, 9.52], [1.57, 12.01, 9.35], [0.44, 20.28, 9.29], [4.23, 18.47, 9.93], [0.12, 16.59, 10.16], [4.67, 14.33, 10.65], [0.04, 12.34, 11.11], [1.66, 20.92, 11.53], [3.01, 18.95, 11.9], [1.49, 17.15, 12.39], [3.0, 14.96, 12.6], [1.28, 13.0, 13.07], [2.99, 11.02, 13.46], [4.48, 19.33, 13.73], [0.0, 17.53, 14.23], [4.7, 15.55, 14.62], [0.0, 13.57, 15.01], [4.48, 11.77, 15.51], [2.99, 20.09, 15.78], [1.28, 18.11, 16.17], [2.99, 16.12, 16.56], [1.49, 13.96, 16.83], [2.99, 12.16, 17.33], [4.7, 20.66, 17.72], [0.0, 18.68, 18.11], [4.48, 16.88, 18.61], [5.98, 14.71, 18.88], [4.26, 12.73, 19.27], [0.0, 10.75, 19.66], [1.49, 19.07, 19.93], [2.99, 17.25, 20.41], [1.69, 15.28, 20.82], [3.01, 13.3, 21.23], [1.53, 11.45, 21.67], [0.07, 19.82, 22.1], [4.26, 17.81, 22.37], [0.28, 15.93, 22.99], [4.58, 13.76, 22.97], [0.11, 11.94, 23.56], [1.82, 20.4, 24.01], [2.44, 18.13, 23.83], [1.39, 16.7, 25.22], [2.58, 14.47, 24.52], [1.12, 12.57, 25.52], [2.9, 10.79, 25.77], [5.73, 15.35, 48.91], [4.74, 17.1, 47.78], [4.74, 17.1, 45.34], [5.73, 15.35, 44.22], [4.73, 17.09, 40.97], [5.71, 15.34, 39.85], [5.71, 15.34, 37.43], [4.72, 17.09, 36.3], [5.73, 15.35, 33.11], [4.74, 17.1, 31.99], [4.76, 17.1, 29.55], [5.73, 15.35, 28.41], [5.73, 18.84, 48.91], [4.74, 20.59, 47.78], [4.74, 20.59, 45.34], [5.73, 18.84, 44.22], [4.73, 20.58, 40.97], [5.71, 18.83, 39.85], [5.71, 18.83, 37.43], [4.72, 20.58, 36.3], [5.73, 18.84, 33.11], [4.74, 20.59, 31.99], [4.74, 20.58, 29.55], [5.74, 18.85, 28.4], [2.74, 17.1, 48.91], [1.75, 18.84, 47.78], [1.75, 18.84, 45.34], [2.74, 17.1, 44.22], [1.74, 18.83, 40.97], [2.73, 17.09, 39.85], [2.72, 17.09, 37.43], [1.73, 18.83, 36.3], [2.74, 17.1, 33.11], [1.75, 18.85, 31.99], [1.76, 18.86, 29.54], [2.76, 17.11, 28.43], [5.73, 1.37, 48.91], [4.74, 3.12, 47.78], [4.74, 3.12, 45.34], [5.73, 1.37, 44.22], [4.73, 3.11, 40.97], [5.71, 1.36, 39.85], [5.71, 1.36, 37.43], [4.72, 3.11, 36.3], [5.73, 1.37, 33.11], [4.74, 3.12, 31.99], [4.74, 3.12, 29.56], [5.75, 1.36, 28.46], [2.74, 20.59, 48.91], [1.75, 1.37, 47.78], [1.75, 1.37, 45.34], [2.74, 20.59, 44.22], [1.74, 1.36, 40.97], [2.73, 20.58, 39.85], [2.72, 20.58, 37.43], [1.73, 1.36, 36.3], [2.74, 20.59, 33.11], [1.76, 1.36, 32.0], [1.78, 1.36, 29.57], [2.75, 20.59, 28.4], [5.73, 4.86, 48.91], [4.74, 6.61, 47.78], [4.74, 6.61, 45.34], [5.73, 4.86, 44.22], [4.73, 6.6, 40.97], [5.71, 4.86, 39.85], [5.71, 4.85, 37.43], [4.72, 6.6, 36.3], [5.73, 4.86, 33.11], [4.74, 6.61, 31.98], [4.73, 6.61, 29.53], [5.73, 4.86, 28.42], [2.74, 3.12, 48.91], [1.75, 4.86, 47.78], [1.75, 4.86, 45.34], [2.74, 3.12, 44.22], [1.74, 4.86, 40.97], [2.73, 3.11, 39.85], [2.72, 3.11, 37.43], [1.73, 4.85, 36.3], [2.74, 3.12, 33.11], [1.75, 4.86, 32.0], [1.73, 4.88, 29.57], [2.73, 3.14, 28.46], [5.73, 8.36, 48.91], [4.74, 10.11, 47.78], [4.74, 10.11, 45.34], [5.73, 8.36, 44.22], [4.73, 10.1, 40.97], [5.71, 8.35, 39.85], [5.71, 8.35, 37.43], [4.72, 10.1, 36.3], [5.73, 8.36, 33.11], [4.74, 10.1, 32.0], [4.75, 10.09, 29.57], [5.72, 8.36, 28.39], [2.74, 6.61, 48.91], [1.75, 8.36, 47.78], [1.75, 8.36, 45.34], [2.74, 6.61, 44.22], [1.74, 8.35, 40.97], [2.73, 6.6, 39.85], [2.72, 6.6, 37.43], [1.73, 8.35, 36.3], [2.74, 6.61, 33.11], [1.75, 8.36, 31.99], [1.73, 8.34, 29.54], [2.72, 6.61, 28.42], [5.73, 11.85, 48.91], [4.74, 13.6, 47.78], [4.74, 13.6, 45.34], [5.73, 11.85, 44.22], [4.73, 13.59, 40.97], [5.71, 11.84, 39.85], [5.71, 11.84, 37.43], [4.72, 13.59, 36.3], [5.73, 11.85, 33.11], [4.74, 13.61, 32.0], [4.74, 13.62, 29.56], [5.71, 11.84, 28.46], [2.74, 10.11, 48.91], [1.75, 11.85, 47.78], [1.75, 11.85, 45.34], [2.74, 10.11, 44.22], [1.74, 11.84, 40.97], [2.73, 10.1, 39.85], [2.72, 10.1, 37.43], [1.73, 11.84, 36.3], [2.74, 10.11, 33.11], [1.76, 11.85, 31.99], [1.75, 11.88, 29.55], [2.74, 10.11, 28.41], [2.74, 13.6, 48.91], [1.75, 15.35, 47.78], [1.75, 15.35, 45.34], [2.74, 13.6, 44.22], [1.74, 15.34, 40.97], [2.73, 13.59, 39.85], [2.72, 13.59, 37.43], [1.73, 15.34, 36.3], [2.74, 13.6, 33.11], [1.75, 15.35, 31.99], [1.75, 15.37, 29.55], [2.75, 13.62, 28.43]], "relaxed_positions_A": [[4.34, 8.94, 7.09], [5.4, 7.54, 8.46], [4.7, 5.26, 8.21], [5.64, 3.57, 9.52], [4.56, 1.52, 9.35], [3.42, 9.8, 9.29], [1.24, 7.98, 9.93], [3.11, 6.11, 10.16], [1.69, 3.84, 10.65], [3.02, 1.86, 11.11], [4.65, 10.43, 11.53], [0.02, 8.47, 11.9], [4.48, 6.66, 12.39], [0.02, 4.47, 12.6], [4.26, 2.51, 13.07], [0.0, 0.53, 13.46], [1.49, 8.85, 13.73], [2.99, 7.05, 14.23], [1.71, 5.07, 14.62], [2.99, 3.09, 15.01], [1.49, 1.29, 15.51], [5.98, 9.61, 15.78], [4.26, 7.62, 16.17], [0.0, 5.64, 16.56], [4.48, 3.47, 16.83], [0.0, 1.68, 17.33], [1.71, 10.18, 17.72], [2.99, 8.2, 18.11], [1.49, 6.4, 18.61], [2.99, 4.23, 18.88], [1.28, 2.25, 19.27], [2.99, 0.27, 19.66], [4.48, 8.58, 19.93], [0.01, 6.78, 20.42], [4.66, 4.83, 20.83], [0.02, 2.87, 21.2], [4.51, 1.03, 21.65], [3.13, 9.36, 22.12], [1.28, 7.36, 22.38], [3.25, 5.43, 23.03], [1.53, 3.3, 23.0], [3.07, 1.5, 23.5], [4.74, 9.96, 24.12], [5.46, 7.73, 23.86], [4.43, 6.23, 25.21], [5.45, 3.9, 24.57], [3.97, 2.0, 25.57], [5.82, 0.45, 25.09], [1.35, 19.42, 7.09], [2.41, 18.02, 8.46], [1.71, 15.74, 8.21], [2.65, 14.06, 9.52], [1.57, 12.01, 9.35], [0.44, 20.28, 9.29], [4.23, 18.47, 9.93], [0.12, 16.59, 10.16], [4.67, 14.33, 10.65], [0.04, 12.34, 11.11], [1.66, 20.92, 11.53], [3.01, 18.95, 11.9], [1.49, 17.15, 12.39], [3.0, 14.96, 12.6], [1.28, 13.0, 13.07], [2.99, 11.02, 13.46], [4.48, 19.33, 13.73], [0.0, 17.53, 14.23], [4.7, 15.55, 14.62], [0.0, 13.57, 15.01], [4.48, 11.77, 15.51], [2.99, 20.09, 15.78], [1.28, 18.11, 16.17], [2.99, 16.12, 16.56], [1.49, 13.96, 16.83], [2.99, 12.16, 17.33], [4.7, 20.66, 17.72], [0.0, 18.68, 18.11], [4.48, 16.88, 18.61], [5.98, 14.71, 18.88], [4.26, 12.73, 19.27], [0.0, 10.75, 19.66], [1.49, 19.07, 19.93], [2.99, 17.25, 20.42], [1.7, 15.28, 20.82], [3.02, 13.3, 21.23], [1.53, 11.46, 21.68], [0.05, 19.84, 22.09], [4.27, 17.8, 22.38], [0.3, 15.89, 22.99], [4.56, 13.75, 22.99], [0.12, 11.95, 23.56], [1.83, 20.4, 23.98], [2.46, 18.13, 23.83], [1.36, 16.73, 25.21], [2.54, 14.5, 24.51], [1.11, 12.58, 25.54], [2.91, 10.82, 25.73], [5.73, 15.35, 48.92], [4.74, 17.1, 47.79], [4.74, 17.1, 45.35], [5.73, 15.35, 44.23], [4.73, 17.09, 40.98], [5.72, 15.34, 39.86], [5.71, 15.34, 37.43], [4.73, 17.09, 36.31], [5.73, 15.35, 33.12], [4.75, 17.1, 31.99], [4.76, 17.1, 29.56], [5.73, 15.34, 28.42], [5.73, 18.85, 48.92], [4.74, 20.59, 47.79], [4.74, 20.59, 45.35], [5.73, 18.85, 44.23], [4.73, 20.59, 40.98], [5.72, 18.84, 39.86], [5.71, 18.84, 37.43], [4.73, 20.58, 36.31], [5.73, 18.85, 33.12], [4.74, 20.59, 31.99], [4.75, 20.58, 29.56], [5.74, 18.85, 28.42], [2.74, 17.1, 48.92], [1.76, 18.85, 47.79], [1.76, 18.85, 45.35], [2.74, 17.1, 44.23], [1.74, 18.84, 40.98], [2.73, 17.09, 39.86], [2.72, 17.09, 37.43], [1.74, 18.84, 36.31], [2.74, 17.1, 33.12], [1.75, 18.85, 31.99], [1.76, 18.86, 29.56], [2.76, 17.11, 28.45], [5.73, 1.37, 48.92], [4.74, 3.12, 47.79], [4.74, 3.12, 45.35], [5.73, 1.37, 44.23], [4.73, 3.11, 40.98], [5.72, 1.36, 39.86], [5.71, 1.36, 37.43], [4.73, 3.11, 36.31], [5.73, 1.37, 33.12], [4.74, 3.12, 32.0], [4.75, 3.12, 29.57], [5.75, 1.37, 28.47], [2.74, 20.59, 48.92], [1.76, 1.37, 47.79], [1.76, 1.37, 45.35], [2.74, 20.59, 44.23], [1.74, 1.36, 40.98], [2.73, 20.58, 39.86], [2.72, 20.58, 37.43], [1.74, 1.36, 36.31], [2.74, 20.59, 33.12], [1.76, 1.37, 32.0], [1.78, 1.37, 29.58], [2.75, 20.6, 28.42], [5.73, 4.87, 48.92], [4.74, 6.61, 47.79], [4.74, 6.61, 45.35], [5.73, 4.87, 44.23], [4.73, 6.61, 40.98], [5.72, 4.86, 39.86], [5.71, 4.86, 37.43], [4.73, 6.6, 36.31], [5.73, 4.87, 33.12], [4.74, 6.61, 31.99], [4.74, 6.61, 29.54], [5.73, 4.86, 28.43], [2.74, 3.12, 48.92], [1.76, 4.87, 47.79], [1.76, 4.87, 45.35], [2.74, 3.12, 44.23], [1.74, 4.86, 40.98], [2.73, 3.11, 39.86], [2.72, 3.11, 37.43], [1.74, 4.86, 36.31], [2.74, 3.12, 33.12], [1.75, 4.87, 32.01], [1.74, 4.88, 29.59], [2.73, 3.14, 28.48], [5.73, 8.36, 48.92], [4.74, 10.11, 47.79], [4.74, 10.11, 45.35], [5.73, 8.36, 44.23], [4.73, 10.1, 40.98], [5.72, 8.35, 39.86], [5.71, 8.35, 37.43], [4.73, 10.1, 36.31], [5.73, 8.36, 33.12], [4.74, 10.1, 32.01], [4.74, 10.09, 29.58], [5.72, 8.36, 28.42], [2.74, 6.61, 48.92], [1.76, 8.36, 47.79], [1.76, 8.36, 45.35], [2.74, 6.61, 44.23], [1.74, 8.35, 40.98], [2.73, 6.61, 39.86], [2.72, 6.6, 37.43], [1.74, 8.35, 36.31], [2.74, 6.61, 33.12], [1.75, 8.36, 32.0], [1.74, 8.35, 29.55], [2.72, 6.61, 28.44], [5.73, 11.86, 48.92], [4.74, 13.6, 47.79], [4.74, 13.6, 45.35], [5.73, 11.86, 44.23], [4.73, 13.6, 40.98], [5.72, 11.85, 39.86], [5.71, 11.85, 37.43], [4.73, 13.59, 36.31], [5.73, 11.86, 33.12], [4.74, 13.61, 32.0], [4.74, 13.62, 29.58], [5.7, 11.84, 28.48], [2.74, 10.11, 48.92], [1.76, 11.86, 47.79], [1.76, 11.86, 45.35], [2.74, 10.11, 44.23], [1.74, 11.85, 40.98], [2.73, 10.1, 39.86], [2.72, 10.1, 37.43], [1.74, 11.85, 36.31], [2.74, 10.11, 33.12], [1.76, 11.86, 31.99], [1.75, 11.87, 29.55], [2.74, 10.11, 28.41], [2.74, 13.6, 48.92], [1.76, 15.35, 47.79], [1.76, 15.35, 45.35], [2.74, 13.6, 44.23], [1.74, 15.34, 40.98], [2.73, 13.6, 39.86], [2.72, 13.59, 37.43], [1.74, 15.34, 36.31], [2.74, 13.6, 33.12], [1.75, 15.35, 31.99], [1.75, 15.36, 29.56], [2.75, 13.61, 28.44]], "largest_force_eV_per_A": 0.023}, "run_times": ["structure search with the learned potential PET-MAD and D3 (240 atoms): 430 s on 16 vCPUs (AMD EPYC).", "r²SCAN+rVV10 potentials and edges of a bulk crystal in our DFT code, 2 runs (8 atoms): 5 to 6 s each on 16 vCPUs (AMD EPYC).", "HSE06 band edges of a bulk crystal in our DFT code, 2 runs (8 atoms): 5 to 9 s each on 16 vCPUs (AMD EPYC).", "r²SCAN+rVV10 relaxation of a slab in our DFT code, 2 runs (240 atoms): 626 to 796 s each on 60 vCPUs (Intel Xeon).", "r²SCAN+rVV10 single point of a slab in our DFT code, 2 runs (240 atoms): 419 to 869 s each on 60 vCPUs (Intel Xeon).", "r²SCAN+rVV10 relaxation of a slab in our DFT code, 3 runs (96 to 144 atoms): 189 to 284 s each on 16 vCPUs (Intel Xeon).", "r²SCAN+rVV10 single point of a slab in our DFT code, 3 runs (96 to 144 atoms): 151 to 180 s each on 16 vCPUs (Intel Xeon)."]}